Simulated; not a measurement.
{"series": "Adsorption of PH3 on bare Al₂O₃", "what_changes": "its form and face", "about": "These values are gathered from the members' own records, and the series may have further members that aren't given here. A pair of members is compared in the methods that have both. The methods disagree on it if two put it in opposite orders, each by more than any stated margin, and it's otherwise too close to tell if one is within that margin. Signs are counted likewise. A percentage is null where the mean size is within the margin. Agreement between methods doesn't show that they're right.", "quantities": [{"quantity": "adsorption energy, in eV", "methods_and_checks": ["Plane-wave PAW DFT, with one adsorbate in a periodic slab's cell. A learned potential proposed the poses, r²SCAN+rVV10 relaxed the best, and the other functionals took its lowest structure, which they relaxed again on metals and left as it was elsewhere, so another form may be lower in them. Each value is for the lowest structure found in which the adsorbate stays whole, counted from the clean slab and the free adsorbate, and is negative for binding. A member that reacted in every start, or in effect in its lowest structure, is missing. Reactions weren't searched for and no barrier was calculated, so a member with no remark on a lower product may be only metastable too. Members can also differ in their cell, as each one's coverage shows, and unlike surfaces in their slab's thickness and in how fully they're ended."], "members": [{"member": "bare α-Al₂O₃(0001)", "note": "0.7 per nm²; P bonded to the surface's Al at 2.47 Å; its class is unchecked against measurements", "r²SCAN+rVV10": -0.96, "rev-vdW-DF2": -0.87, "RPBE-D3": -0.86, "HSE06-D3": -1.07, "ωB97M-V": -0.89}, {"member": "bare α-Al₂O₃(1-102)", "note": "0.8 per nm²; P bonded to the surface's Al at 2.52 Å; its class is unchecked against measurements", "r²SCAN+rVV10": -0.89, "rev-vdW-DF2": -0.81, "RPBE-D3": -0.83, "HSE06-D3": -1.0, "ωB97M-V": -0.87}, {"member": "bare amorphous Al₂O₃", "note": "0.9 per nm²; P bonded to the surface's Al at 2.58 Å; its class is unchecked against measurements. ", "rev-vdW-DF2": -0.77, "RPBE-D3": -0.76, "HSE06-D3": -0.93, "ωB97M-V": -0.8}]}]}